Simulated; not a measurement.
{"material": "R-3m Ba₂NF(10-11) on Cmce P(010)", "family": "junctions of semiconductors and insulators", "design": {"substrate": "P", "film": "Ba2NF", "fit": 1}, "method": "One abrupt interface between two stoichiometric slabs in vacuum, at 0 K, with the film strained to the substrate. Indices are on the axes of each space group's standard setting. Each crystal was relaxed beforehand in r²SCAN+rVV10 in VASP. The learned potential PET-MAD ranked its faces and endings, and with D3 chose the arrangement, and but for magnetic metals and some other magnets set the film's thinning and inner displacements and each slab's far face, which DFT holds as they are. r²SCAN+rVV10 in our DFT code (PAW, 480 eV, dipole correction) relaxed up to 6 Å on each side of the interface, and the same atoms of each slab alone, for up to three pairs of endings. The values are those of the pair with the highest work of separation less the cost of its two cuts, which is the potential's less what the bare slabs gain in DFT. Band edges are those of the unstrained bulk crystals in HSE06, plus any spin–orbit shift from r²SCAN in VASP, lined up by the atoms' potentials in each slab's middle, and followed to the interface along any field there.", "check_against_measurements": {"summary": "The valence offsets were compared with published measurements on 103 pairs, whatever face was measured, and the conduction offsets on 40, many of them derived from measured gaps. They were 0.91 and 0.93 eV off (root mean square). Half of the valence offsets were within 0.38 eV, but 19 missed by over 1 eV, and the worst by 3.9 eV. Sorted afterwards, those with a face that is said to be made neutral by a partly filled plane, or with a warning of a field, did no better than predicting no change, and those with a gap of over 6 eV were about 1.2 eV off. The work and the dipole are unchecked. About a fifth of the library was added after this comparison: most of its magnets, ordered alloys and semimetals, every crystal of over 24 atoms, and those with Pr, Nd or a noble gas.", "properties": {"valence offset": {"bar": "missed, with a mean error in a change of 0.92 eV, against a bar of 0.35 and 1.76 for predicting no change", "least_change_taken_as_resolved": "0.95 eV"}, "conduction offset": {"bar": "missed, with a mean error in a change of 0.70 eV, against a bar of 0.35 and 1.42 for predicting no change", "least_change_taken_as_resolved": "0.95 eV"}}}, "known_limit": "Our DFT code often warns that a k-mesh, which is shifted off Γ, lacks the crystal's symmetry. For 107 bulk crystals with that warning, the HSE06 gaps were within 0.1 eV of VASP's. Its effect on the slabs is untested.", "warnings": ["Nothing tests how far the two crystals would react in time, or whether this interface could be grown. Other faces, endings or oxygen contents can give very different values."], "caution": "Some of these results are doubtful; see the notes after them.", "substrate": {"formula": "P", "space_group": "Cmce", "lattice_lengths_A": [3.287, 10.659, 4.484], "face": "(010)", "cells_in_the_ending": 1, "outer_planes_before_relaxing": "P₂, P₂ at 2.1 Å", "hse06_gap_eV": 0.39, "r2scan_rvv10_gap_without_spin_orbit_coupling_eV": 0.01, "spin_orbit_coupling_included": false, "bare_ionisation_energy_eV": 4.66, "bare_electron_affinity_eV": 4.27}, "film": {"formula": "Ba2NF", "space_group": "R-3m", "lattice_lengths_A": [3.977, 3.977, 19.709], "face": "(10-11)", "cells_in_the_ending": 2, "outer_planes_before_relaxing": "F, Ba₂ at 0.8 Å, N₂ at 1.7 Å, Ba₂ at 2.6 Å", "on_the_relaxed_bare_face": "each element's outermost atom lies at a depth of 0.0 Å for F, 0.4 Å for Ba and 1.5 Å for N", "note": "The lattice lengths are the unstrained crystal's, and the bare levels the strained film's.", "hse06_gap_eV": 1.84, "r2scan_rvv10_gap_without_spin_orbit_coupling_eV": 1.1, "spin_orbit_coupling_included": true, "bare_ionisation_energy_eV": 2.65, "bare_electron_affinity_eV": 0.81}, "fit": "4 cells of Ba₂NF(10-11) on 7 of P(010), with [1-210] along [201], in 103.2 Å² and 252 atoms; the film is strained by +2.3% and −4.9% in the plane and +1.5% along its normal", "values": {"valence_offset_eV": -0.46, "conduction_offset_eV": 0.98, "work_of_separation_J_per_m2": 0.53, "shortest_distance_across_A": 3.25, "interface_dipole_eV": -2.47, "alignment": "straddling (type I), with the lower conduction edge in P and the higher valence edge in P"}, "standard_errors": {"valence_offset_eV": 0.2, "conduction_offset_eV": 0.2, "interface_dipole_eV": 0.2}, "definitions": {"valence_offset_eV": "The film's valence edge less the substrate's.", "conduction_offset_eV": "The film's conduction edge less the substrate's.", "work_of_separation_J_per_m2": "The energy to part the interface into two relaxed slabs, with the film still strained.", "shortest_distance_across_A": "The shortest distance between an atom of the substrate and one of the film.", "interface_dipole_eV": "How far joining raises the film's levels against the substrate's, from where a common vacuum level puts them.", "standard_errors": "Rough allowances for tied endings, a field in a slab, charge in r²SCAN's bands or a semimetal's gap on the k-mesh. They aren't statistical, and leave out the method's own error."}, "search": ["the learned potential PET-MAD, with D3's dispersion, relaxed 32 placings, and has a work of separation of 0.68 J/m² for this one", "P ends, before relaxing and in one cell of its face, in P₂, P₂ at 2.1 Å", "Ba₂NF(10-11) is made neutral by a partly filled outer plane, and ends, before relaxing and in 2 cells of its face, in F, Ba₂ at 0.8 Å, N₂ at 1.7 Å, Ba₂ at 2.6 Å"], "other_endings": [], "bonding": "shortest distance across 3.25 Å (Ba–P, the film's atom first); contacts within 1.17 times their covalent radii and 0.7 Å of both atoms' shortest: Ba–P 9.7 per nm² at 3.25–3.77 Å", "structure": {"cell_A": [[-6.574, 4.484, 0.0], [-9.861, -8.967, 0.0], [0.0, 0.0, 64.0]], "symbols": "P P P P P P P P P P P P P P P P P P P P P P P P P P P P P P P P P P P P P P P P P P P P P P P P P P P P P P P P P P P P P P P P P P P P P P P P P P P P P P P P P P P P P P P P P P P P P P P P P P P P P P P P P P P P P P P P P P P P P P P P P P P P P P P P P P P P P P P P P P P P F Ba Ba N N Ba Ba F F Ba Ba N N Ba Ba F F Ba Ba N N Ba Ba F F Ba Ba N N Ba Ba F F Ba Ba N N Ba Ba F F Ba Ba N N Ba Ba F F Ba Ba N N Ba Ba F F Ba Ba N N Ba Ba F F Ba Ba N N Ba Ba F F Ba Ba N N Ba Ba F F Ba Ba N N Ba Ba F F Ba Ba N N Ba Ba F F Ba Ba N N Ba Ba F F Ba Ba N N Ba Ba F", "substrate_atoms": 140, "positions_from_the_learned_potential_A": [[-11.51, -2.59, 7.28], [-13.16, -4.05, 7.28], [-11.51, -1.81, 9.37], [-6.58, -4.83, 9.37], [-13.15, -2.63, 12.59], [-11.5, -4.1, 12.59], [-13.15, -1.85, 14.7], [-11.5, -0.39, 14.7], [-11.5, -2.63, 17.92], [-13.15, -4.1, 17.92], [-11.5, -1.85, 20.03], [-6.57, -4.87, 20.03], [-13.15, -2.63, 23.25], [-11.5, -4.1, 23.25], [-13.15, -1.85, 25.36], [-11.5, -0.39, 25.36], [-11.52, -2.46, 28.57], [-13.13, -3.96, 28.55], [-11.5, -1.67, 30.7], [-6.59, -4.71, 30.68], [-8.23, -2.59, 7.28], [-9.87, -4.05, 7.28], [-8.23, -1.81, 9.37], [-9.87, -0.35, 9.37], [-9.86, -2.63, 12.59], [-8.22, -4.1, 12.59], [-9.86, -1.85, 14.7], [-8.22, -0.39, 14.7], [-8.22, -2.63, 17.92], [-9.86, -4.1, 17.92], [-8.22, -1.85, 20.03], [-9.86, -0.39, 20.03], [-9.86, -2.63, 23.25], [-8.22, -4.1, 23.25], [-9.86, -1.85, 25.36], [-8.22, -0.39, 25.36], [-8.21, -2.46, 28.6], [-9.86, -3.91, 28.45], [-8.24, -1.71, 30.73], [-9.85, -0.2, 30.72], [-8.23, 1.89, 7.28], [-9.87, 0.44, 7.28], [-8.23, 2.67, 9.37], [-3.3, -0.35, 9.37], [-3.29, -2.63, 12.59], [-8.22, 0.39, 12.59], [-3.29, -1.85, 14.7], [-1.64, -0.39, 14.7], [-8.22, 1.85, 17.92], [-9.86, 0.39, 17.92], [-8.22, 2.63, 20.03], [-3.29, -0.39, 20.03], [-3.29, -2.63, 23.25], [-8.22, 0.39, 23.25], [-3.29, -1.85, 25.36], [-1.64, -0.39, 25.36], [-8.22, 1.98, 28.53], [-9.86, 0.51, 28.59], [-8.21, 2.8, 30.62], [-3.3, -0.25, 30.65], [-4.94, -2.59, 7.28], [-6.58, -4.05, 7.28], [-4.94, -1.81, 9.37], [-6.58, -0.35, 9.37], [-6.57, -2.63, 12.59], [-4.93, -4.1, 12.59], [-6.57, -1.85, 14.7], [-4.93, -0.39, 14.7], [-4.93, -2.63, 17.92], [-6.57, -4.1, 17.92], [-4.93, -1.85, 20.03], [-6.57, -0.39, 20.03], [-6.57, -2.63, 23.25], [-4.93, -4.1, 23.25], [-6.57, -1.85, 25.36], [-4.93, -0.39, 25.36], [-4.92, -2.5, 28.57], [-6.58, -3.94, 28.57], [-4.93, -1.73, 30.68], [-6.57, -0.27, 30.63], [-4.94, 1.89, 7.28], [-6.58, 0.44, 7.28], [-4.94, 2.67, 9.37], [-6.58, 4.14, 9.37], [-6.57, 1.85, 12.59], [-4.93, 0.39, 12.59], [-6.57, 2.63, 14.7], [-14.79, -4.87, 14.7], [-4.93, 1.85, 17.92], [-6.57, 0.39, 17.92], [-4.93, 2.63, 20.03], [-6.57, 4.1, 20.03], [-6.57, 1.85, 23.25], [-4.93, 0.39, 23.25], [-6.57, 2.63, 25.36], [-14.79, -4.87, 25.36], [-4.94, 2.01, 28.59], [-6.57, 0.53, 28.53], [-4.93, 2.83, 30.69], [-6.58, 4.29, 30.72], [-11.51, -7.07, 7.28], [-3.3, 0.44, 7.28], [-11.51, -6.29, 9.37], [-13.16, -4.83, 9.37], [-3.29, 1.85, 12.59], [-1.64, 0.39, 12.59], [-13.15, -6.34, 14.7], [-11.5, -4.87, 14.7], [-11.5, -7.11, 17.92], [-3.29, 0.39, 17.92], [-11.5, -6.34, 20.03], [-13.15, -4.87, 20.03], [-3.29, 1.85, 23.25], [-1.64, 0.39, 23.25], [-13.15, -6.34, 25.36], [-11.5, -4.87, 25.36], [-11.52, -6.97, 28.59], [-3.3, 0.55, 28.55], [-11.52, -6.2, 30.7], [-13.14, -4.69, 30.68], [-8.23, -7.07, 7.28], [-9.87, -8.53, 7.28], [-8.23, -6.29, 9.37], [-9.87, -4.83, 9.37], [-9.86, -7.11, 12.59], [-14.79, -4.1, 12.59], [-9.86, -6.34, 14.7], [-8.22, -4.87, 14.7], [-8.22, -7.11, 17.92], [-9.86, -8.58, 17.92], [-8.22, -6.34, 20.03], [-9.86, -4.87, 20.03], [-9.86, -7.11, 23.25], [-14.79, -4.1, 23.25], [-9.86, -6.34, 25.36], [-8.22, -4.87, 25.36], [-8.21, -7.0, 28.52], [-9.87, -8.44, 28.59], [-8.22, -6.2, 30.61], [-9.87, -4.77, 30.51], [-1.02, -0.37, 56.72], [-11.9, -2.88, 56.27], [-8.5, -5.32, 56.37], [-10.89, -5.24, 55.2], [-14.15, -2.94, 55.31], [-10.21, -7.85, 54.67], [-13.45, -5.6, 54.54], [-11.14, -1.75, 53.85], [-7.86, -3.94, 53.96], [-10.34, -4.48, 52.86], [-13.69, -2.24, 52.81], [-9.66, -7.06, 51.91], [-12.98, -4.81, 52.08], [-15.53, -4.95, 51.13], [-12.24, -7.19, 51.13], [-9.84, -3.34, 50.28], [-6.55, -5.58, 50.28], [-9.08, -6.18, 49.41], [-12.37, -3.93, 49.41], [-14.92, -4.14, 48.56], [-11.63, -6.38, 48.56], [-4.32, 2.4, 47.69], [-1.03, 0.15, 47.69], [-8.49, -4.96, 46.83], [-11.78, -2.71, 46.83], [-14.3, -3.31, 45.96], [-11.02, -5.55, 45.96], [-13.57, -5.75, 45.12], [-10.28, -8.0, 45.12], [-2.97, 0.78, 44.25], [-6.25, 3.02, 44.25], [-13.71, -2.09, 43.39], [-10.43, -4.33, 43.39], [-12.95, -4.93, 42.52], [-9.67, -7.17, 42.52], [-2.36, 1.59, 41.67], [-5.64, 3.84, 41.67], [-6.55, -5.33, 40.8], [-9.83, -3.08, 40.8], [-12.36, -3.71, 39.95], [-9.07, -5.95, 39.95], [-11.6, -6.55, 39.08], [-14.89, -4.31, 39.08], [-1.02, -0.03, 38.37], [-4.31, 2.27, 38.3], [-11.73, -2.57, 37.28], [-8.53, -4.91, 37.29], [-11.14, -5.32, 36.74], [-14.34, -3.06, 36.33], [-10.38, -8.06, 35.22], [-13.54, -5.84, 35.63], [-11.19, -1.45, 34.99], [-3.04, 0.38, 34.93], [-9.95, -3.45, 33.49], [-13.41, -1.92, 33.88], [-12.31, -4.34, 33.97], [-5.95, -4.85, 56.72], [-6.97, 1.61, 56.27], [-3.57, -0.84, 56.37], [-5.96, -0.76, 55.2], [-9.22, 1.54, 55.31], [-5.28, -3.36, 54.67], [-8.52, -1.11, 54.54], [-6.21, 2.74, 53.85], [-2.93, 0.54, 53.96], [-5.41, 0.01, 52.86], [-8.76, 2.25, 52.81], [-4.73, -2.58, 51.91], [-8.05, -0.32, 52.08], [-10.6, -0.47, 51.13], [-7.31, -2.71, 51.13], [-4.91, 1.15, 50.28], [-1.62, -1.09, 50.28], [-4.15, -1.69, 49.41], [-7.44, 0.55, 49.41], [-9.99, 0.35, 48.56], [-6.7, -1.89, 48.56], [-9.25, -2.09, 47.69], [-5.96, -4.33, 47.69], [-3.56, -0.47, 46.83], [-6.85, 1.77, 46.83], [-9.37, 1.17, 45.96], [-6.09, -1.07, 45.96], [-8.64, -1.27, 45.12], [-5.35, -3.51, 45.12], [-7.9, -3.71, 44.25], [-11.18, -1.47, 44.25], [-8.78, 2.39, 43.39], [-5.5, 0.15, 43.39], [-8.02, -0.45, 42.52], [-4.74, -2.69, 42.52], [-7.29, -2.89, 41.67], [-10.57, -0.65, 41.67], [-1.61, -0.84, 40.8], [-4.9, 1.4, 40.8], [-7.43, 0.77, 39.95], [-4.14, -1.47, 39.95], [-6.67, -2.07, 39.08], [-9.96, 0.18, 39.08], [-5.96, -4.49, 38.27], [-9.27, -2.23, 38.34], [-6.81, 2.02, 37.28], [-3.55, -0.3, 37.32], [-6.18, -0.74, 36.78], [-9.39, 1.43, 36.44], [-5.45, -3.58, 35.65], [-8.59, -1.37, 35.73], [-6.35, 2.97, 34.87], [-7.98, -4.1, 34.98], [-5.19, 0.9, 33.49], [-8.69, 2.45, 33.93], [-7.56, 0.05, 33.88]], "relaxed_positions_A": [[-11.51, -2.59, 7.28], [-13.16, -4.05, 7.28], [-11.51, -1.81, 9.37], [-6.58, -4.83, 9.37], [-13.15, -2.63, 12.59], [-11.5, -4.1, 12.59], [-13.15, -1.85, 14.7], [-11.5, -0.39, 14.7], [-11.5, -2.63, 17.92], [-13.15, -4.1, 17.92], [-11.5, -1.85, 20.03], [-6.57, -4.87, 20.03], [-13.15, -2.63, 23.25], [-11.5, -4.1, 23.25], [-13.15, -1.85, 25.36], [-11.5, -0.39, 25.36], [-11.53, -2.46, 28.58], [-13.15, -3.97, 28.56], [-11.51, -1.69, 30.74], [-6.6, -4.71, 30.72], [-8.23, -2.59, 7.28], [-9.87, -4.05, 7.28], [-8.23, -1.81, 9.37], [-9.87, -0.35, 9.37], [-9.86, -2.63, 12.59], [-8.22, -4.1, 12.59], [-9.86, -1.85, 14.7], [-8.22, -0.39, 14.7], [-8.22, -2.63, 17.92], [-9.86, -4.1, 17.92], [-8.22, -1.85, 20.03], [-9.86, -0.39, 20.03], [-9.86, -2.63, 23.25], [-8.22, -4.1, 23.25], [-9.86, -1.85, 25.36], [-8.22, -0.39, 25.36], [-8.23, -2.45, 28.61], [-9.87, -3.92, 28.49], [-8.25, -1.71, 30.77], [-9.88, -0.21, 30.77], [-8.23, 1.89, 7.28], [-9.87, 0.44, 7.28], [-8.23, 2.67, 9.37], [-3.3, -0.35, 9.37], [-3.29, -2.63, 12.59], [-8.22, 0.39, 12.59], [-3.29, -1.85, 14.7], [-1.64, -0.39, 14.7], [-8.22, 1.85, 17.92], [-9.86, 0.39, 17.92], [-8.22, 2.63, 20.03], [-3.29, -0.39, 20.03], [-3.29, -2.63, 23.25], [-8.22, 0.39, 23.25], [-3.29, -1.85, 25.36], [-1.64, -0.39, 25.36], [-8.23, 1.98, 28.56], [-9.88, 0.51, 28.6], [-8.22, 2.8, 30.68], [-3.31, -0.24, 30.72], [-4.94, -2.59, 7.28], [-6.58, -4.05, 7.28], [-4.94, -1.81, 9.37], [-6.58, -0.35, 9.37], [-6.57, -2.63, 12.59], [-4.93, -4.1, 12.59], [-6.57, -1.85, 14.7], [-4.93, -0.39, 14.7], [-4.93, -2.63, 17.92], [-6.57, -4.1, 17.92], [-4.93, -1.85, 20.03], [-6.57, -0.39, 20.03], [-6.57, -2.63, 23.25], [-4.93, -4.1, 23.25], [-6.57, -1.85, 25.36], [-4.93, -0.39, 25.36], [-4.93, -2.49, 28.59], [-6.59, -3.94, 28.58], [-4.94, -1.73, 30.74], [-6.58, -0.27, 30.71], [-4.94, 1.89, 7.28], [-6.58, 0.44, 7.28], [-4.94, 2.67, 9.37], [-6.58, 4.14, 9.37], [-6.57, 1.85, 12.59], [-4.93, 0.39, 12.59], [-6.57, 2.63, 14.7], [-14.79, -4.87, 14.7], [-4.93, 1.85, 17.92], [-6.57, 0.39, 17.92], [-4.93, 2.63, 20.03], [-6.57, 4.1, 20.03], [-6.57, 1.85, 23.25], [-4.93, 0.39, 23.25], [-6.57, 2.63, 25.36], [-14.79, -4.87, 25.36], [-4.95, 2.0, 28.6], [-6.58, 0.51, 28.57], [-4.94, 2.81, 30.74], [-6.59, 4.28, 30.74], [-11.51, -7.07, 7.28], [-3.3, 0.44, 7.28], [-11.51, -6.29, 9.37], [-13.16, -4.83, 9.37], [-3.29, 1.85, 12.59], [-1.64, 0.39, 12.59], [-13.15, -6.34, 14.7], [-11.5, -4.87, 14.7], [-11.5, -7.11, 17.92], [-3.29, 0.39, 17.92], [-11.5, -6.34, 20.03], [-13.15, -4.87, 20.03], [-3.29, 1.85, 23.25], [-1.64, 0.39, 23.25], [-13.15, -6.34, 25.36], [-11.5, -4.87, 25.36], [-11.53, -6.97, 28.58], [-3.31, 0.53, 28.57], [-11.53, -6.19, 30.72], [-13.15, -4.69, 30.72], [-8.23, -7.07, 7.28], [-9.87, -8.53, 7.28], [-8.23, -6.29, 9.37], [-9.87, -4.83, 9.37], [-9.86, -7.11, 12.59], [-14.79, -4.1, 12.59], [-9.86, -6.34, 14.7], [-8.22, -4.87, 14.7], [-8.22, -7.11, 17.92], [-9.86, -8.58, 17.92], [-8.22, -6.34, 20.03], [-9.86, -4.87, 20.03], [-9.86, -7.11, 23.25], [-14.79, -4.1, 23.25], [-9.86, -6.34, 25.36], [-8.22, -4.87, 25.36], [-8.22, -6.98, 28.54], [-9.88, -8.44, 28.58], [-8.23, -6.2, 30.67], [-9.88, -4.75, 30.59], [-1.01, -0.34, 56.76], [-11.89, -2.85, 56.3], [-8.49, -5.3, 56.4], [-10.88, -5.22, 55.24], [-14.14, -2.92, 55.34], [-10.2, -7.82, 54.7], [-13.44, -5.57, 54.57], [-11.13, -1.72, 53.88], [-7.85, -3.92, 53.99], [-10.33, -4.45, 52.89], [-13.68, -2.21, 52.85], [-9.65, -7.04, 51.94], [-12.97, -4.78, 52.11], [-15.52, -4.93, 51.17], [-12.23, -7.17, 51.17], [-9.83, -3.31, 50.31], [-6.54, -5.55, 50.31], [-9.07, -6.15, 49.44], [-12.36, -3.91, 49.44], [-14.91, -4.11, 48.59], [-11.62, -6.35, 48.59], [-4.31, 2.42, 47.72], [-1.02, 0.18, 47.72], [-8.48, -4.93, 46.87], [-11.77, -2.69, 46.87], [-14.29, -3.29, 45.99], [-11.01, -5.53, 45.99], [-13.56, -5.73, 45.15], [-10.27, -7.97, 45.15], [-2.96, 0.8, 44.28], [-6.24, 3.04, 44.28], [-13.7, -2.07, 43.42], [-10.42, -4.31, 43.42], [-12.94, -4.91, 42.55], [-9.66, -7.15, 42.55], [-2.35, 1.62, 41.71], [-5.63, 3.86, 41.71], [-6.54, -5.3, 40.84], [-9.82, -3.06, 40.84], [-12.35, -3.69, 39.98], [-9.06, -5.93, 39.98], [-11.59, -6.53, 39.11], [-14.88, -4.28, 39.11], [-0.98, 0.01, 38.27], [-4.29, 2.28, 38.36], [-11.7, -2.58, 37.34], [-8.48, -4.89, 37.36], [-11.1, -5.31, 36.75], [-14.3, -3.05, 36.39], [-10.33, -8.08, 35.53], [-13.5, -5.84, 35.64], [-11.19, -1.5, 35.03], [-3.04, 0.41, 35.01], [-10.04, -3.48, 33.58], [-13.45, -1.88, 33.92], [-12.41, -4.32, 33.93], [-5.94, -4.83, 56.76], [-6.96, 1.63, 56.3], [-3.56, -0.81, 56.4], [-5.95, -0.73, 55.24], [-9.21, 1.57, 55.34], [-5.27, -3.34, 54.7], [-8.51, -1.09, 54.57], [-6.2, 2.76, 53.88], [-2.92, 0.57, 53.99], [-5.4, 0.03, 52.89], [-8.75, 2.27, 52.85], [-4.72, -2.55, 51.94], [-8.04, -0.3, 52.11], [-10.59, -0.44, 51.17], [-7.3, -2.69, 51.17], [-4.9, 1.17, 50.31], [-1.61, -1.07, 50.31], [-4.14, -1.67, 49.44], [-7.43, 0.57, 49.44], [-9.98, 0.37, 48.59], [-6.69, -1.87, 48.59], [-9.24, -2.06, 47.72], [-5.95, -4.31, 47.72], [-3.55, -0.45, 46.87], [-6.84, 1.79, 46.87], [-9.36, 1.2, 45.99], [-6.08, -1.05, 45.99], [-8.63, -1.25, 45.15], [-5.34, -3.49, 45.15], [-7.89, -3.68, 44.28], [-11.17, -1.44, 44.28], [-8.77, 2.42, 43.42], [-5.49, 0.18, 43.42], [-8.01, -0.42, 42.55], [-4.72, -2.66, 42.55], [-7.28, -2.87, 41.71], [-10.56, -0.62, 41.71], [-1.6, -0.82, 40.84], [-4.89, 1.42, 40.84], [-7.42, 0.8, 39.98], [-4.13, -1.44, 39.98], [-6.66, -2.04, 39.11], [-9.95, 0.2, 39.11], [-5.93, -4.47, 38.28], [-9.23, -2.21, 38.36], [-6.76, 1.92, 37.35], [-3.53, -0.36, 37.37], [-6.15, -0.78, 36.77], [-9.36, 1.43, 36.48], [-5.4, -3.56, 35.62], [-8.57, -1.34, 35.72], [-6.29, 2.91, 34.98], [-7.96, -4.07, 35.02], [-5.2, 0.88, 33.58], [-8.62, 2.53, 33.97], [-7.61, 0.1, 33.86]], "largest_force_eV_per_A": 0.029}, "notes_on_the_results": {"warnings": ["r²SCAN all but closes P's gap, so its edges are less sure.", "The slab of Ba₂NF carries a field, by which its levels are put 0.14 eV lower at the interface than in its middle. The values are less sure for that.", "Ba₂NF's bare levels, and so the dipole, are those of its partly filled plane, and may be far from a real surface's. So may the line-up, where the crystals hardly bond.", "In r²SCAN's narrower gaps the two crystals' bands overlap, so charge that passes between them may make the offsets too small."]}, "run_times": ["structure search with the learned potential PET-MAD and D3 (252 atoms): 522 s on 16 vCPUs (AMD EPYC).", "r²SCAN+rVV10 potentials and edges of a bulk crystal in our DFT code, 2 runs (4 atoms): 5 to 6 s each on 16 vCPUs (AMD EPYC).", "HSE06 band edges of a bulk crystal in our DFT code, 2 runs (4 atoms): 5 to 7 s each on 16 vCPUs (AMD EPYC).", "r²SCAN+rVV10 relaxation of a slab in our DFT code, 3 runs (112 to 252 atoms): 219 to 1,339 s each on 16 vCPUs (Intel Xeon).", "r²SCAN+rVV10 single point of a slab in our DFT code, 3 runs (112 to 252 atoms): 72 to 608 s each on 16 vCPUs (Intel Xeon)."]}